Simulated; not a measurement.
{"material": "F-43m AlAs(110) on I-42d CuAlSe₂(110)", "family": "junctions of semiconductors and insulators", "design": {"substrate": "CuAlSe2", "film": "AlAs", "fit": 1}, "method": "One abrupt interface between two stoichiometric slabs in vacuum, at 0 K, with the film strained to the substrate. Indices are on the axes of each space group's standard setting. Each crystal was relaxed beforehand in r²SCAN+rVV10 in VASP. The learned potential PET-MAD ranked its faces and endings, and with D3 chose the arrangement, and but for magnetic metals and some other magnets set the film's thinning and inner displacements and each slab's far face, which DFT holds as they are. r²SCAN+rVV10 in our DFT code (PAW, 480 eV, dipole correction) relaxed up to 6 Å on each side of the interface, and the same atoms of each slab alone, for up to three pairs of endings. The values are those of the pair with the highest work of separation less the cost of its two cuts, which is the potential's less what the bare slabs gain in DFT. Band edges are those of the unstrained bulk crystals in HSE06, plus any spin–orbit shift from r²SCAN in VASP, lined up by the atoms' potentials in each slab's middle, and followed to the interface along any field there.", "check_against_measurements": {"summary": "The valence offsets were compared with published measurements on 103 pairs, whatever face was measured, and the conduction offsets on 40, many of them derived from measured gaps. They were 0.91 and 0.93 eV off (root mean square). Half of the valence offsets were within 0.38 eV, but 19 missed by over 1 eV, and the worst by 3.9 eV. Sorted afterwards, those with a face that is said to be made neutral by a partly filled plane, or with a warning of a field, did no better than predicting no change, and those with a gap of over 6 eV were about 1.2 eV off. The work and the dipole are unchecked. About a fifth of the library was added after this comparison: most of its magnets, ordered alloys and semimetals, every crystal of over 24 atoms, and those with Pr, Nd or a noble gas.", "properties": {"valence offset": {"bar": "missed, with a mean error in a change of 0.92 eV, against a bar of 0.35 and 1.76 for predicting no change", "least_change_taken_as_resolved": "0.95 eV"}, "conduction offset": {"bar": "missed, with a mean error in a change of 0.70 eV, against a bar of 0.35 and 1.42 for predicting no change", "least_change_taken_as_resolved": "0.95 eV"}}}, "known_limit": "Our DFT code often warns that a k-mesh, which is shifted off Γ, lacks the crystal's symmetry. For 107 bulk crystals with that warning, the HSE06 gaps were within 0.1 eV of VASP's. Its effect on the slabs is untested.", "warnings": ["Nothing tests how far the two crystals would react in time, or whether this interface could be grown. Other faces, endings or oxygen contents can give very different values."], "substrate": {"formula": "CuAlSe2", "space_group": "I-42d", "lattice_lengths_A": [5.575, 5.575, 11.013], "face": "(110)", "cells_in_the_ending": 1, "outer_planes_before_relaxing": "CuAlSe₂, CuAlSe₂ at 2.0 Å", "on_the_relaxed_bare_face": "each element's outermost atom lies at a depth of 0.0 Å for Se, 1.0 Å for Cu and 1.1 Å for Al", "hse06_gap_eV": 2.31, "r2scan_rvv10_gap_without_spin_orbit_coupling_eV": 1.52, "spin_orbit_coupling_included": true, "bare_ionisation_energy_eV": 6.0, "bare_electron_affinity_eV": 3.69}, "film": {"formula": "AlAs", "space_group": "F-43m", "lattice_lengths_A": [5.667, 5.667, 5.667], "face": "(110)", "cells_in_the_ending": 1, "outer_planes_before_relaxing": "AlAs, AlAs at 2.0 Å", "on_the_relaxed_bare_face": "each element's outermost atom lies at a depth of 0.0 Å for As and 0.7 Å for Al", "note": "The lattice lengths are the unstrained crystal's, and the bare levels the strained film's.", "hse06_gap_eV": 1.98, "r2scan_rvv10_gap_without_spin_orbit_coupling_eV": 1.76, "spin_orbit_coupling_included": true, "bare_ionisation_energy_eV": 5.66, "bare_electron_affinity_eV": 3.68}, "fit": "2 cells of AlAs(110) on 1 of CuAlSe₂(110), with [1-12] along [1-11], in 43.4 Å² and 84 atoms; the film is strained by −1.6% and −2.8% in the plane and +1.6% along its normal", "values": {"valence_offset_eV": 0.26, "conduction_offset_eV": -0.07, "work_of_separation_J_per_m2": 1.52, "shortest_distance_across_A": 2.33, "interface_dipole_eV": -0.08, "alignment": "between types I and II, as the two conduction edges are nearly level"}, "standard_errors": {}, "definitions": {"valence_offset_eV": "The film's valence edge less the substrate's.", "conduction_offset_eV": "The film's conduction edge less the substrate's.", "work_of_separation_J_per_m2": "The energy to part the interface into two relaxed slabs, with the film still strained.", "shortest_distance_across_A": "The shortest distance between an atom of the substrate and one of the film.", "interface_dipole_eV": "How far joining raises the film's levels against the substrate's, from where a common vacuum level puts them."}, "search": ["the learned potential PET-MAD, with D3's dispersion, relaxed 32 placings, and has a work of separation of 1.51 J/m² for this one", "CuAlSe₂ ends, before relaxing and in one cell of its face, in CuAlSe₂, CuAlSe₂ at 2.0 Å", "AlAs ends, before relaxing and in one cell of its face, in AlAs, AlAs at 2.0 Å"], "other_endings": [], "bonding": "shortest distance across 2.33 Å (As–Cu, the film's atom first); contacts within 1.17 times their covalent radii and 0.7 Å of both atoms' shortest: As–Cu 2.3 per nm² at 2.33 Å, As–Al 2.3 per nm² at 2.42 Å, Al–Se 4.6 per nm² at 2.42–2.51 Å", "structure": {"cell_A": [[6.772, 0.0, 0.0], [-2.182, 6.411, 0.0], [0.0, 0.0, 53.76]], "symbols": "Se Cu Al Se Se Cu Al Se Se Cu Al Se Se Cu Al Se Se Cu Al Se Se Cu Al Se Se Cu Al Se Se Cu Al Se Se Cu Al Se Se Cu Al Se Se Cu Al Se Se Cu Al Se Al As Al As Al As Al As Al As Al As Al As Al As Al As Al As Al As Al As Al As Al As Al As Al As Al As Al As", "substrate_atoms": 48, "positions_from_the_learned_potential_A": [[3.43, 2.43, 6.61], [5.29, 3.4, 7.62], [3.07, 0.43, 7.65], [-1.09, 5.7, 7.0], [2.34, 5.48, 8.94], [2.54, 2.91, 8.75], [4.54, 6.4, 8.96], [0.11, 2.39, 9.01], [-1.07, 5.61, 10.94], [1.21, 6.39, 10.86], [-1.06, 3.22, 10.92], [3.46, 2.4, 10.95], [0.03, 2.41, 12.89], [6.77, 0.0, 12.9], [2.3, 3.21, 12.9], [2.32, 5.6, 12.91], [3.41, 2.4, 14.86], [5.68, 3.21, 14.87], [3.39, 0.0, 14.87], [-1.06, 5.62, 14.88], [2.33, 5.62, 16.83], [2.3, 3.21, 16.84], [6.77, 0.0, 16.84], [0.02, 2.4, 16.85], [-1.07, 5.6, 18.81], [3.39, 0.0, 18.81], [5.68, 3.21, 18.81], [3.42, 2.41, 18.82], [0.03, 2.41, 20.78], [6.77, 0.0, 20.79], [2.3, 3.21, 20.79], [2.32, 5.6, 20.79], [3.41, 2.4, 22.75], [5.68, 3.21, 22.76], [3.39, 0.0, 22.76], [-1.06, 5.62, 22.76], [2.33, 5.61, 24.71], [2.29, 3.2, 24.72], [4.58, 6.41, 24.71], [0.02, 2.4, 24.75], [-1.07, 5.61, 26.66], [1.2, 6.4, 26.69], [5.65, 3.22, 26.68], [3.41, 2.4, 26.7], [0.07, 2.36, 28.63], [4.59, 6.31, 28.69], [2.37, 3.22, 28.72], [2.31, 5.59, 28.65], [5.42, 3.36, 46.44], [-1.15, 5.64, 47.15], [-2.07, 6.3, 44.98], [0.11, 2.32, 44.84], [-1.01, 3.12, 42.82], [-1.01, 5.54, 42.87], [-2.08, 6.31, 40.81], [0.11, 2.32, 40.81], [-0.99, 3.1, 38.77], [-0.99, 5.52, 38.77], [-2.08, 6.31, 36.74], [0.11, 2.32, 36.74], [-0.99, 3.1, 34.71], [-0.98, 5.52, 34.72], [-2.05, 6.29, 32.67], [0.11, 2.3, 32.68], [-1.02, 3.21, 30.73], [-1.05, 5.59, 30.6], [3.12, 0.16, 46.44], [3.33, 2.43, 47.15], [2.41, 3.1, 44.98], [2.4, 5.52, 44.84], [1.29, 6.32, 42.82], [3.47, 2.34, 42.87], [2.39, 3.1, 40.81], [2.4, 5.52, 40.81], [1.3, 6.31, 38.77], [3.49, 2.32, 38.77], [2.39, 3.1, 36.74], [2.4, 5.52, 36.74], [1.3, 6.3, 34.71], [3.5, 2.31, 34.71], [2.39, 3.11, 32.7], [2.42, 5.53, 32.69], [1.23, 6.28, 30.7], [3.49, 2.31, 30.66]], "relaxed_positions_A": [[3.43, 2.43, 6.61], [5.29, 3.4, 7.62], [3.07, 0.43, 7.65], [-1.09, 5.7, 7.0], [2.34, 5.48, 8.94], [2.54, 2.91, 8.75], [4.54, 6.4, 8.96], [0.11, 2.39, 9.01], [-1.07, 5.61, 10.94], [1.21, 6.39, 10.86], [-1.06, 3.22, 10.92], [3.46, 2.4, 10.95], [0.03, 2.41, 12.89], [6.77, 0.0, 12.9], [2.3, 3.21, 12.9], [2.32, 5.6, 12.91], [3.41, 2.4, 14.86], [5.68, 3.21, 14.87], [3.39, 0.0, 14.87], [-1.06, 5.62, 14.88], [2.33, 5.62, 16.83], [2.3, 3.21, 16.84], [6.77, 0.0, 16.84], [0.02, 2.4, 16.85], [-1.07, 5.6, 18.81], [3.39, 0.0, 18.81], [5.68, 3.21, 18.81], [3.42, 2.41, 18.82], [0.03, 2.41, 20.78], [6.77, 0.0, 20.79], [2.3, 3.21, 20.79], [2.32, 5.6, 20.79], [3.41, 2.4, 22.75], [5.68, 3.21, 22.76], [3.39, 0.0, 22.76], [-1.06, 5.62, 22.76], [2.33, 5.61, 24.71], [2.29, 3.2, 24.72], [4.58, 6.41, 24.71], [0.02, 2.4, 24.75], [-1.07, 5.61, 26.66], [1.2, 6.4, 26.69], [5.65, 3.22, 26.68], [3.41, 2.4, 26.7], [0.07, 2.36, 28.63], [4.59, 6.31, 28.69], [2.37, 3.22, 28.72], [2.31, 5.59, 28.65], [5.42, 3.36, 46.44], [-1.15, 5.64, 47.15], [-2.07, 6.3, 44.98], [0.11, 2.32, 44.84], [-1.01, 3.12, 42.82], [-1.01, 5.54, 42.87], [-2.08, 6.31, 40.81], [0.11, 2.32, 40.81], [-0.99, 3.1, 38.77], [-0.99, 5.52, 38.77], [-2.08, 6.31, 36.74], [0.11, 2.32, 36.74], [-0.99, 3.1, 34.71], [-0.98, 5.52, 34.72], [-2.05, 6.29, 32.67], [0.11, 2.3, 32.68], [-1.02, 3.21, 30.73], [-1.05, 5.59, 30.6], [3.12, 0.16, 46.44], [3.33, 2.43, 47.15], [2.41, 3.1, 44.98], [2.4, 5.52, 44.84], [1.29, 6.32, 42.82], [3.47, 2.34, 42.87], [2.39, 3.1, 40.81], [2.4, 5.52, 40.81], [1.3, 6.31, 38.77], [3.49, 2.32, 38.77], [2.39, 3.1, 36.74], [2.4, 5.52, 36.74], [1.3, 6.3, 34.71], [3.5, 2.31, 34.71], [2.39, 3.11, 32.7], [2.42, 5.53, 32.69], [1.23, 6.28, 30.7], [3.49, 2.31, 30.66]], "largest_force_eV_per_A": 0.075}, "run_times": ["structure search with the learned potential PET-MAD and D3 (84 atoms): 112 s on 16 vCPUs (Intel Xeon).", "r²SCAN+rVV10 potentials and edges of a bulk crystal in our DFT code, 2 runs (2 to 8 atoms): 4 to 7 s each on 16 vCPUs (AMD EPYC).", "HSE06 band edges of a bulk crystal in our DFT code, 2 runs (2 to 8 atoms): 6 to 10 s each on 16 vCPUs (AMD EPYC).", "r²SCAN+rVV10 relaxation of a slab in our DFT code, 3 runs (36 to 84 atoms): 57 to 138 s each on 16 vCPUs (AMD EPYC).", "r²SCAN+rVV10 single point of a slab in our DFT code, 3 runs (36 to 84 atoms): 18 to 142 s each on 16 vCPUs (AMD EPYC)."]}